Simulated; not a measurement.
{"formula": "LaNi4Ir", "space_group": "Cmmm", "property": "magnetic ground state among collinear orders", "method": {"name": "r²SCAN", "program": "dft", "known_error": "On metals of V to Ni other than oxides and halides in our tests, it told rightly whether a magnet has a net moment or is an antiferromagnet in 82 of 96, made strong magnets' net moments 14% too large on average, and gave moments to 13 of 22 that have no magnetic order. Its competing phases and elements may have used any of our builds. Put on one zero, their energies agreed within 0.13 meV per atom in nine of ten, but about one magnetic run in fifty ended in another state."}, "notes": ["The moments are spins alone, and a site's is that within a sphere whose radius is about 0.4 of its atom's shortest bond.", "A label such as Ni1 counts that element's sites, in the structure's order.", "The values with spin–orbit coupling rest on a further run, with no atom moved and the spins started along c. All the others leave it out.", "Moments that are too large can reverse the polarisation's sign, as they do in iron.", "In our tests r²SCAN made most magnetic metals' net moments too large, a few by over half. A weak moment can be several times too large, and even a large one may not be real."], "caution": "Some of these results are doubtful; see the notes after them.", "values": {"magnetic_order": "ferromagnetic", "kind_of_order_is_decided_in_this_method": true, "net_moment_μB_per_formula_unit": 1.68, "magnetisation_T": 0.22, "site_moments_μB": {"La": -0.06, "Ni1": 0.5, "Ni2": 0.4, "Ir": 0.2}, "spin_polarisation_at_fermi_level_percent": -23, "with_spin_orbit": {"sizes_of_spin_moments_μB": {"Ni": {"from": 0.38, "to": 0.49}, "Ir": 0.19}, "net_spin_moment_μB_per_formula_unit": 1.63}, "without_it_on_the_same_k_points": {"sizes_of_spin_moments_μB": {"Ni": {"from": 0.4, "to": 0.51}, "Ir": 0.2}, "net_spin_moment_μB_per_formula_unit": 1.72}, "list_of_orders": [{"order": "parallel spins", "energy_meV_per_magnetic_atom": 0}, {"order": "spins opposed in all of the Ni2–Ni2 pairs at 3.12 Å, none of the Ni1–Ni1 pairs at 3.99 Å and all at 4.46 Å (0.3 μB on Ni and no moment on Ir)", "energy_meV_per_magnetic_atom": 7.2}, {"order": "spins opposed in all of the Ni1–Ni1 pairs at 3.99 Å and none at 4.46 Å (0.4 μB on only half of the Ni and 0.1 μB on Ir)", "energy_meV_per_magnetic_atom": 10.9}]}, "structure": {"cell": {"a": 4.965, "b": 8.919, "c": 3.986}, "sites": [["La", "2a", 0, 0, 0], ["Ni", "4f", 0.25, 0.25, 0.5], ["Ni", "4i", 0, 0.3251, 0], ["Ir", "2c", 0.5, 0, 0.5]], "relaxed_in": "r²SCAN", "starting_structure": "a guess, made by putting other elements into another crystal's structure, and relaxing or resizing it with learned potentials"}, "ground_state": {"method": "r²SCAN", "program": "dft", "energy_above_hull_meV_per_atom": 3}, "notes_on_the_results": {"notes": ["By their coarse meshes of k-points, the list's energies can be several meV off.", "The polarisation is averaged over about 0.1 eV, and is negative since it favours the minority spin.", "DFT often gives a metal weak moments that the real one lacks, so this one's may not be real.", "This is the lowest state found from 18 collinear starts. The list's distances and energies, per Ni, are from rougher runs with fewer k-points, on the structure relaxed from parallel spins. With the two compared states relaxed and with the full k-points, the best other state lies 6.3 meV per Ni higher. The list leaves out further states, from +12.8 up."]}}